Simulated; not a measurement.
{"formula": "Sc4Cu3Ag", "space_group": "P4/mmm", "property": "orbital make-up of the electronic states", "method": {"name": "r²SCAN, with Löwdin's projections of the states", "program": "our DFT code", "known_error": "In our tests on 61 crystals, our DFT code and VASP agreed within 0.05 eV on a centre and 1 point on a share nine times in ten, but another choice of orbitals often changes a share by 10 to 60% of itself, and typically moves a centre by 0.1 eV, or by 0.3 for an early metal's d and 0.7 for a metal's p."}, "notes": ["Our DFT code projects the states on free atoms' orbitals, made orthogonal by Löwdin's method, and our own script averages over energy, so counts and shares are approximate.", "A shell's centre is the mean energy of the middle 80% of its filled states, over all its element's atoms, and its marks are the means around their 10% and 90% points. Its count includes its share of the bonds, so a formally empty shell has one too.", "Energies are from the Fermi level, and states are counted down to −12 eV, or −17 for Sc 3d. A shell may have gaps between its marks, so its centre is a mean and needn't be a level. Weight in a distant band can pull a mark far out, and the centre too.", "Densities of states are of both spins, and are converged to about 5%, except beside narrow peaks and in dips. Those at the Fermi level are averaged over about 0.1 eV, so beside a steep edge they take in its tail.", "The rest of the states lies in shells that aren't named, such as most elements' outer s, or in no orbital, as between the atoms. Most metals' empty p shells aren't projected on, so their neighbours' counts and shares take in part of that weight.", "The d shell of Sc is wide enough to take in part of the neighbours' states, so its weight in the filled states and at the Fermi level can be too high."], "values": {"filled_shells": {"Sc 3d": {"electrons_per_atom": 1.9, "centre_eV": -1.84, "lower_mark_eV": -4.4, "upper_mark_eV": -0.2}, "Cu 3d": {"electrons_per_atom": 9.7, "centre_eV": -3.36, "lower_mark_eV": -3.8, "upper_mark_eV": -2.8}, "Ag 4d": {"electrons_per_atom": 9.7, "centre_eV": -5.38, "lower_mark_eV": -5.8, "upper_mark_eV": -4.6}}, "states_at_the_fermi_level_per_eV_per_atom": 0.64, "mean_states_per_eV_per_atom_in_ranges_from_the_fermi_level": {"−1.5 to 0 eV": 0.59, "−0.3 to 0 eV": 0.66, "0 to 0.3 eV": 0.67, "0 to 1.5 eV": 0.94}, "shares_at_the_fermi_level_percent": {"Sc 3d": 62, "Cu 3d": 6, "Ag 4d": 1, "the rest": 30}, "states_at_the_fermi_level_per_eV_per_atom_of_its_element": {"Sc 3d": 0.79, "Cu 3d": 0.11, "Ag 4d": 0.055}}, "structure": {"cell": {"a": 3.266, "c": 13.267}, "sites": [["Sc", "2g", 0, 0, 0.1211], ["Sc", "2g", 0, 0, 0.3615], ["Cu", "1c", 0.5, 0.5, 0], ["Cu", "2h", 0.5, 0.5, 0.2421], ["Ag", "1d", 0.5, 0.5, 0.5]], "relaxed_in": "r²SCAN", "starting_structure": "a guess, made by putting other elements into another crystal's structure, and relaxing or resizing it with learned potentials"}, "ground_state": {"method": "r²SCAN", "program": "our DFT code", "energy_above_hull_meV_per_atom": 2, "magnetic_order": "none"}, "notes_on_the_results": {"notes": ["Within 1.5 eV of the Fermi level the density of states, per eV and atom and averaged over about 0.1 eV, is highest (1.93) at +0.65 eV. It stays above half of that from +0.43 to +0.83 eV. Within 1.5 eV of the Fermi level it is lowest (0.28) at +1.00 eV."]}, "run_times": {"this_property": ["Our DFT code, r²SCAN single point with density of states (8 atoms, 363 k-points, 2,000-point k-mesh for the density of states): 15 s on 16 vCPUs (AMD EPYC)."]}}